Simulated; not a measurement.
{"formula": "TaO2F", "space_group": "Cc", "property": "infrared spectrum", "method": {"name": "r²SCAN, from the harmonic vibrations at Γ and the Born charges", "program": "dft", "known_error": "In our tests of r²SCAN on 200 measured infrared and Raman lines of 41 crystals, half of the frequencies were within 1.6% and nine in ten within 7%, soft ones worst, but no intensity was compared with a measurement."}, "notes": ["By symmetry, the optical modes are 10A′ + 11A″, seen in both Raman and infrared spectra.", "Only a few kinds of bond are examined in naming a mode's motion, so it may also stretch others.", "The lines are at their harmonic, transverse frequencies. Stability away from Γ wasn't calculated. Intensities are areas, averaged over directions and for a mole of the formula as it's written. A relative one has the largest as 100. Brackets give the direction of the field that is absorbed. Only the main shares of the kinetic energy are given.", "The values leave out spin–orbit coupling.", "The remaining notes are on the crystal's structure and ground state.", "In a wide-gap oxide of Ti, V, Nb, Ta, Mo or W, the gap in r²SCAN is typically 0 to 15% below the measured edge of absorption, by our tests.", "With spin–orbit coupling a gap in r²SCAN is usually too narrow, so it needn't be nearer the real one than the gap without."], "structure": {"cell": {"a": 9.372, "b": 5.57, "c": 5.584, "beta": 125.79}, "sites": [["Ta", "4a", 0, 0.2211, 0], ["O", "4a", 0.021, 0.0282, 0.7478], ["O", "4a", 0.2474, 0.2922, 0.2594], ["F", "4a", 0.4743, 0.0235, 0.7544]], "relaxed_in": "r²SCAN", "starting_structure": "a guess, made by putting other elements into another crystal's structure, and relaxing or resizing it with learned potentials"}, "values": {"infrared_active_lines": 21, "strongest_line_cm-1": 545, "its_intensity_km_per_mol": 2092, "total_intensity_km_per_mol": 7779, "highest_polar_longitudinal_frequency_cm-1": 1070, "lines": [{"frequency_cm-1": 60, "symmetry": "A′ (⊥ b)", "relative_intensity": 1, "raman_active": true, "kinetic_energy": "F 49%, O 49%"}, {"frequency_cm-1": 66, "symmetry": "A″ (∥ b)", "relative_intensity": 0, "raman_active": true, "kinetic_energy": "O 71%, F 27%"}, {"frequency_cm-1": 121, "symmetry": "A′ (⊥ b)", "relative_intensity": 11, "raman_active": true, "kinetic_energy": "F 67%, O 24%"}, {"frequency_cm-1": 143, "symmetry": "A′ (⊥ b)", "relative_intensity": 27, "raman_active": true, "kinetic_energy": "O 65%, Ta 28%"}, {"frequency_cm-1": 145, "symmetry": "A″ (∥ b)", "relative_intensity": 11, "raman_active": true, "kinetic_energy": "O 68%, Ta 18%"}, {"frequency_cm-1": 151, "symmetry": "A′ (⊥ b)", "relative_intensity": 56, "raman_active": true, "kinetic_energy": "O 54%, F 27%, Ta 19%"}, {"frequency_cm-1": 173, "symmetry": "A′ (⊥ b)", "relative_intensity": 6, "raman_active": true, "kinetic_energy": "O 74%, F 21%"}, {"frequency_cm-1": 199, "symmetry": "A″ (∥ b)", "relative_intensity": 9, "raman_active": true, "kinetic_energy": "F 60%, Ta 25%"}, {"frequency_cm-1": 219, "symmetry": "A″ (∥ b)", "relative_intensity": 0, "raman_active": true, "kinetic_energy": "F 58%, O 29%"}, {"frequency_cm-1": 276, "symmetry": "A″ (∥ b)", "relative_intensity": 0, "raman_active": true, "kinetic_energy": "Ta 66%, F 24%"}, {"frequency_cm-1": 283, "symmetry": "A′ (⊥ b)", "relative_intensity": 7, "raman_active": true, "kinetic_energy": "Ta 77%, O 15%"}, {"frequency_cm-1": 313, "symmetry": "A″ (∥ b)", "relative_intensity": 4, "raman_active": true, "kinetic_energy": "Ta 84%"}, {"frequency_cm-1": 359, "symmetry": "A″ (∥ b)", "relative_intensity": 4, "raman_active": true, "kinetic_energy": "O 74%, F 16%"}, {"frequency_cm-1": 392, "symmetry": "A′ (⊥ b)", "relative_intensity": 10, "raman_active": true, "kinetic_energy": "O 80%, F 18%"}, {"frequency_cm-1": 400, "symmetry": "A″ (∥ b)", "relative_intensity": 0, "raman_active": true, "kinetic_energy": "O 89%"}, {"frequency_cm-1": 430, "symmetry": "A′ (⊥ b)", "relative_intensity": 6, "raman_active": true, "kinetic_energy": "F 80%, O 20%"}, {"frequency_cm-1": 443, "symmetry": "A″ (∥ b)", "relative_intensity": 10, "raman_active": true, "kinetic_energy": "F 75%, O 24%"}, {"frequency_cm-1": 545, "symmetry": "A′ (⊥ b)", "relative_intensity": 100, "raman_active": true, "kinetic_energy": "O 96%", "motion": "stretches Ta–O"}, {"frequency_cm-1": 683, "symmetry": "A′ (⊥ b)", "relative_intensity": 72, "raman_active": true, "kinetic_energy": "O 96%", "motion": "stretches Ta–O"}, {"frequency_cm-1": 694, "symmetry": "A″ (∥ b)", "relative_intensity": 32, "raman_active": true, "kinetic_energy": "O 98%", "motion": "stretches Ta–O"}, {"frequency_cm-1": 1041, "symmetry": "A″ (∥ b)", "relative_intensity": 6, "raman_active": true, "kinetic_energy": "O 96%", "motion": "stretches Ta–O"}]}, "ground_state": {"method": "r²SCAN", "program": "dft", "energy_above_hull_meV_per_atom": 38, "magnetic_order": "none"}, "notes_on_the_results": {"notes": ["The Born charges, as means over directions and each element's atoms, are 7.69 for Ta, −3.02 for O and −1.64 for F. A line's dipole needn't follow from the mean Born charges, since their principal values run from 6.29 to 9.29 for Ta, from −7.30 to −0.89 for O and from −3.26 to −0.72 for F.", "The remaining notes are on the crystal's structure and ground state.", "The crystal lies 38 meV per atom above another structure of this formula, one from our own calculations in space group P3_121."]}, "run_times": {"this_property": ["r²SCAN DFPT Γ-point phonons, permittivity and Born charges with their ground state (8 atoms, 72 k-points, further k-points of its own for the field's response): 15 s on 16 vCPUs (Intel Xeon).", "r²SCAN DFPT Γ-point phonons with their ground state (8 atoms, 300 k-points): 40 s on 16 vCPUs (Intel Xeon).", "Together these used 15 vCPU-minutes."]}}